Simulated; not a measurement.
{"series": "A film of wurtzite AlN (0001), 8 cation planes thick, at the polar bulk's lattice, between CoAl(110) electrodes, polarised upwards, with one N vacancy", "what_changes": "the defect's depth, from the bottom", "about": "These values are gathered from the members' own records, and the series may have further members that aren't given here. A pair of members is compared in the methods that have both. The methods disagree on it if two put it in opposite orders, each by more than any stated margin, and it's otherwise too close to tell if one is within that margin. Signs are counted likewise. A percentage is null where the mean size is within the margin. Agreement between methods doesn't show that they're right.", "quantities": [{"quantity": "the energy to make the defect, in eV, against half of N₂", "methods_and_checks": ["Each is a shorted, periodic stack at 0 K, relaxed in r²SCAN+rVV10 in VASP from one domain, with interfaces that the learned potential PET-MAD proposed. The other methods are single points on that structure. The electrodes are strained onto the film, by amounts and in cells that can differ between members. An alloy is one ordered arrangement. A stack with an electrode of pure Fe, Co or Ni has collinear spin, and any other has no spin, even if it's magnetic. A defect can trade electrons with the electrodes, and a charged one is then a sheet of charge, which can cost more than a dilute one would. These energies have no measured values to be checked against. Faces of nearly the same energy can have very different barriers, and the search can miss a lower one. Between HfO₂, Hf₀.₅Zr₀.₅O₂ and ZrO₂ on one electrode, beyond the usual shift between those films, 30% of the barriers differed by over 0.25 eV (14% of their mean), and the worst by 2.5 eV, which can reverse the change on switching. So such a difference may come from the face that was found, and not from the film or electrode."], "members": [{"member": "in the outermost layer at the bottom face", "note": "There is one in 42 Å², and the emptied site is -0.5 Å above the bottom cation plane.", "r²SCAN+rVV10": 3.12, "PBEsol": 2.71, "LDA": 3.13, "RPBE": 2.28}, {"member": "in the outermost layer at the top face", "note": "There is one in 42 Å², and the emptied site is 16.8 Å above the bottom cation plane. It has doubts on a distorted electrode and spin.", "r²SCAN+rVV10": 3.58, "PBEsol": 3.1, "LDA": 3.55, "RPBE": 2.44}], "agreement": {"margin": 0.05, "all methods": {"on_each_member's_sign": {"agree": 2, "disagree": 0}, "on_each_pair's_order": {"agree": 1, "disagree": 0}}, "PBEsol against r²SCAN+rVV10": {"on_each_member's_sign": {"agree": 2, "disagree": 0}, "on_each_pair's_order": {"agree": 1, "disagree": 0}, "mean_difference": -0.445, "mean_absolute_difference_as_percent_of_the_mean_size": 13.3, "mean_absolute_difference_in_changes_between_members_as_percent_of_their_mean_size": 15.2}, "LDA against r²SCAN+rVV10": {"on_each_member's_sign": {"agree": 2, "disagree": 0}, "on_each_pair's_order": {"agree": 1, "disagree": 0}, "mean_difference": -0.01, "mean_absolute_difference_as_percent_of_the_mean_size": 0.6, "mean_absolute_difference_in_changes_between_members_as_percent_of_their_mean_size": 8.7}, "RPBE against r²SCAN+rVV10": {"on_each_member's_sign": {"agree": 2, "disagree": 0}, "on_each_pair's_order": {"agree": 1, "disagree": 0}, "mean_difference": -0.99, "mean_absolute_difference_as_percent_of_the_mean_size": 29.6, "mean_absolute_difference_in_changes_between_members_as_percent_of_their_mean_size": 65.2}}}]}